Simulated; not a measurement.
{"material": "Pm-3m BaMoO₃(110) on P3₁21 BeF₂(10-11)", "family": "metals on semiconductors and insulators", "design": {"substrate": "BeF2", "film": "BaMoO3", "fit": 1}, "method": "One abrupt interface between two stoichiometric slabs in vacuum, at 0 K, with the film strained to the substrate. Indices are on the axes of each space group's standard setting. Each crystal was relaxed beforehand in r²SCAN+rVV10 in VASP. The learned potential PET-MAD ranked its faces and endings, and with D3 chose the arrangement, and but for magnetic metals and some other magnets set the film's thinning and inner displacements and each slab's far face, which DFT holds as they are. r²SCAN+rVV10 in our DFT code (PAW, 480 eV, dipole correction) relaxed up to 6 Å on each side of the interface, and the same atoms of each slab alone, for up to three pairs of endings. The values are those of the pair with the highest work of separation less the cost of its two cuts, which is the potential's less what the bare slabs gain in DFT. Band edges are those of the unstrained bulk crystals in HSE06, plus any spin–orbit shift from r²SCAN in VASP, lined up by the atoms' potentials in each slab's middle, and followed to the interface along any field there.", "check_against_measurements": {"summary": "The barriers were compared with published measurements on 249 pairs, whatever face was measured and with a pair's two barriers related by its measured gap, and were 0.45 eV off for electrons and 0.53 for holes (root mean square), with the largest misses on wide gaps. Their differences between two substrates under one metal beat predicting none, though for electrons only narrowly without the gaps of over 5 eV, but those between two metals on one substrate didn't: they were 0.44 eV off against 0.38, though 70% of those measured at 0.2 eV or more had the right sign. The works were compared with those of 62 pairs, mostly from liquid drops on ceramics or glass and then raised by 28% (the median by which the solid metals' calculated surface energies exceed their liquids' measured surface tensions), and were 0.76 J/m² too high on average, most of all on nitrides, SiC and diamond, and their differences were worse than predicting none (1.04 against 0.54 J/m²). The dipole is unchecked. Where two metals' barriers were calculated to differ by 0.65 eV or more, the measured difference was typically a third of that, so a ranking of metals is the calculation's, and may not hold in real contacts. The 25 electron barriers that were calculated at 0.6 eV or less, with 1.5 eV or more for holes, were 0.5 eV too low on average. About a fifth of the library was added after this comparison: most of its magnets, ordered alloys and semimetals, every crystal of over 24 atoms, and those with Pr, Nd or a noble gas. Eleven electron barriers with those metals, seven of them Cr's, were then 0.77 eV off, or 0.43 without Cr on BN, which was 2.2 eV too low. Three more were stopped unfinished.", "properties": {"electron barrier": {"bar": "missed, with an error in a change of substrate of 0.63 eV, against a bar of 0.40 and 1.31 for predicting no change", "least_change_taken_as_resolved": "0.65 eV"}, "hole barrier": {"bar": "missed, with an error in a change of substrate of 0.80 eV, against a bar of 0.40 and 1.71 for predicting no change", "least_change_taken_as_resolved": "0.8 eV"}}, "failed": {"a barrier's change between two metals on one substrate": "an error of 0.44 eV, against a bar of 0.40 and 0.38 for predicting no change", "work of separation": "an error in a change of 1.04 J/m², against a bar of 0.45 and 0.54 for predicting no change"}}, "known_limit": "Against measurements of liquid metals on crystals with a gap, this method's works of separation did worse than predicting no change. They are those of ideal, clean faces, and can be many times the measured ones, above all on diamond, SiC and nitrides.", "warnings": ["Nothing tests how far the two crystals would react in time, or whether this interface could be grown. Other faces, endings or oxygen contents can give very different values."], "caution": "Some of these results are doubtful; see the notes after them.", "substrate": {"formula": "BeF2", "space_group": "P3_121", "lattice_lengths_A": [4.613, 4.613, 5.093], "face": "(10-11)", "cells_in_the_ending": 1, "outer_planes_before_relaxing": "F, BeF₂ at 1.0 Å, BeF at 1.3 Å, BeF at 1.6 Å", "on_the_relaxed_bare_face": "each element's outermost atom lies at a depth of 0.0 Å for F and 1.0 Å for Be", "hse06_gap_eV": 11.07, "r2scan_rvv10_gap_without_spin_orbit_coupling_eV": 9.47, "spin_orbit_coupling_included": false, "bare_ionisation_energy_eV": 12.86, "bare_electron_affinity_eV": 1.8}, "film": {"formula": "BaMoO3", "space_group": "Pm-3m", "lattice_lengths_A": [4.03, 4.03, 4.03], "face": "(110)", "cells_in_the_ending": 1, "outer_planes_before_relaxing": "O, BaMoO at 1.4 Å, O₂ at 2.8 Å (the cut goes through a plane of O₂, and leaves it partly filled, with O)", "on_the_relaxed_bare_face": "each element's outermost atom lies at a depth of 0.0 Å for O, 1.2 Å for Ba and 1.3 Å for Mo", "note": "The lattice lengths are the unstrained crystal's, and the bare levels the strained film's.", "bare_work_function_eV": 3.54}, "fit": "4 cells of BaMoO₃(110) on 3 of BeF₂(10-11), with [1-11] along [2-1-1-3], in 89.6 Å² and 262 atoms; the film is strained by −0.9% and −1.6% in the plane and +1.1% along its normal", "values": {"electron_barrier_eV": 2.58, "hole_barrier_eV": 8.48, "work_of_separation_J_per_m2": 1.24, "shortest_distance_across_A": 1.52, "interface_dipole_eV": -0.84}, "standard_errors": {}, "definitions": {"electron_barrier_eV": "The substrate's conduction edge less the Fermi level.", "hole_barrier_eV": "The Fermi level less the substrate's valence edge.", "work_of_separation_J_per_m2": "The energy to part the interface into two relaxed slabs, with the film still strained.", "shortest_distance_across_A": "The shortest distance between an atom of the substrate and one of the film.", "interface_dipole_eV": "How far joining raises the film's levels against the substrate's, from where a common vacuum level puts them."}, "search": ["the learned potential PET-MAD, with D3's dispersion, relaxed 32 placings, and has a work of separation of 1.51 J/m² for this one", "BeF₂ ends, before relaxing and in one cell of its face, in F, BeF₂ at 1.0 Å, BeF at 1.3 Å, BeF at 1.6 Å", "BaMoO₃ ends, before relaxing and in one cell of its face, in O, BaMoO at 1.4 Å, O₂ at 2.8 Å (the cut goes through a plane of O₂, and leaves it partly filled, with O)"], "other_endings": [], "bonding": "shortest distance across 1.52 Å (O–Be, the film's atom first); contacts within 1.17 times their covalent radii and 0.7 Å of both atoms' shortest: O–Be 2.2 per nm² at 1.52–1.55 Å, Mo–F 1.1 per nm² at 2.44 Å, Ba–F 8.9 per nm² at 2.75–3.12 Å", "structure": {"cell_A": [[2.306, 6.473, 0.0], [-11.532, 6.473, 0.0], [0.0, 0.0, 46.08]], "symbols": "F Be F F Be F F Be F F Be F F Be F F Be F F Be F F Be F F Be F F Be F F Be F F Be F F Be F F Be F F Be F F Be F F Be F F Be F F Be F F Be F F Be F F Be F F Be F F Be F F Be F F Be F F Be F F Be F F Be F F Be F F Be F F Be F F Be F F Be F F Be F F Be F F Be F F Be F F Be F F Be F F Be F F Be F F Be F F Be F F Be F F Be F F Be F F Be F F Be F F Be F F Be F F Be F F Be F F Be F O Ba Mo O O O Ba Mo O O O Ba Mo O O O Ba Mo O O O Ba Mo O O O Ba Mo O O O Ba Mo O O O Ba Mo O O O Ba Mo O O O Ba Mo O O O Ba Mo O O O Ba Mo O O O Ba Mo O O O Ba Mo O O O Ba Mo O O O Ba Mo O O O Ba Mo O O O Ba Mo O O O Ba Mo O O O Ba Mo O O", "substrate_atoms": 162, "positions_from_the_learned_potential_A": [[-5.71, 8.04, 6.53], [-8.1, 6.02, 7.85], [-7.48, 9.76, 7.3], [-7.18, 4.87, 7.58], [-6.56, 8.5, 7.58], [-9.52, 5.68, 8.03], [-3.02, 7.37, 8.08], [-8.1, 10.86, 8.11], [-5.82, 8.83, 8.96], [-8.2, 10.52, 9.62], [-5.85, 8.47, 10.44], [-7.61, 5.65, 10.46], [-4.96, 7.22, 10.71], [-6.74, 4.41, 10.85], [-7.26, 8.13, 10.95], [-5.35, 9.7, 11.23], [-3.54, 6.91, 11.23], [-8.14, 11.18, 12.06], [-3.53, 6.6, 12.74], [-8.17, 10.9, 13.58], [-5.31, 8.1, 13.64], [-7.3, 9.65, 13.88], [-4.42, 6.89, 13.97], [-7.3, 4.12, 14.06], [-9.93, 5.67, 14.31], [-5.86, 9.35, 14.36], [-3.53, 7.17, 15.2], [-5.84, 9.06, 15.89], [-3.56, 6.89, 16.73], [-7.62, 10.57, 16.78], [-7.3, 5.64, 17.03], [-6.72, 9.35, 17.12], [-4.99, 6.59, 17.21], [-3.01, 8.13, 17.45], [-8.17, 11.81, 17.51], [-5.84, 9.64, 18.35], [-8.14, 11.53, 19.03], [-5.85, 9.27, 19.82], [-2.86, 6.65, 20.16], [-4.91, 8.15, 20.24], [-6.64, 5.46, 20.23], [-7.25, 9.02, 20.37], [-5.32, 10.62, 20.86], [-3.44, 7.92, 20.75], [-8.33, 12.28, 21.49], [-3.41, 7.8, 22.34], [-8.12, 11.98, 22.96], [-5.45, 9.04, 22.93], [-7.1, 10.8, 22.94], [-4.42, 8.0, 23.45], [-7.07, 4.99, 23.25], [-5.09, 6.58, 23.75], [-5.69, 10.5, 22.5], [-3.98, 8.54, 24.9], [-10.32, 8.04, 6.53], [1.13, 6.02, 7.85], [-0.56, 3.28, 7.3], [-9.49, 11.34, 7.58], [0.36, 2.03, 7.58], [-0.3, 5.68, 8.03], [-7.64, 7.37, 8.08], [-1.18, 4.39, 8.11], [-10.44, 8.83, 8.96], [-1.28, 4.05, 9.62], [-10.46, 8.47, 10.44], [1.61, 5.65, 10.46], [-9.57, 7.22, 10.71], [-9.05, 10.88, 10.85], [-0.34, 1.66, 10.95], [-9.96, 9.7, 11.23], [-8.15, 6.91, 11.23], [-1.22, 4.71, 12.06], [-8.14, 6.6, 12.74], [-1.25, 4.42, 13.58], [-9.93, 8.1, 13.64], [-0.38, 3.17, 13.88], [-9.03, 6.89, 13.97], [-9.61, 10.6, 14.06], [-0.7, 5.67, 14.31], [-10.48, 9.35, 14.36], [-8.14, 7.17, 15.2], [-10.45, 9.06, 15.89], [-8.17, 6.89, 16.73], [-0.7, 4.1, 16.78], [1.93, 5.64, 17.03], [0.2, 2.88, 17.12], [-9.61, 6.59, 17.21], [-7.62, 8.13, 17.45], [-1.25, 5.34, 17.51], [1.08, 3.17, 18.35], [-1.22, 5.05, 19.03], [-10.48, 9.36, 19.85], [-7.64, 6.53, 19.83], [-9.59, 8.11, 20.14], [-9.12, 11.86, 20.19], [-0.35, 2.58, 20.41], [-9.92, 10.6, 20.58], [-8.18, 7.78, 20.58], [-0.99, 5.34, 21.39], [-8.08, 7.35, 22.07], [-1.18, 5.31, 22.9], [-9.55, 9.18, 22.89], [-0.18, 4.23, 23.46], [-8.76, 7.89, 23.35], [-9.33, 11.48, 23.86], [-9.92, 6.8, 23.68], [1.23, 3.67, 23.83], [-7.7, 8.09, 24.42], [-1.09, 8.04, 6.53], [-3.48, 6.02, 7.85], [-5.18, 3.28, 7.3], [-2.57, 4.87, 7.58], [-1.95, 8.5, 7.58], [-4.91, 5.68, 8.03], [-0.72, 0.9, 8.08], [-5.79, 4.39, 8.11], [-3.52, 2.36, 8.96], [-5.89, 4.05, 9.62], [-3.54, 2.0, 10.44], [-3.0, 5.65, 10.46], [-0.34, 7.22, 10.71], [-2.13, 4.41, 10.85], [-2.65, 8.13, 10.95], [-3.04, 3.23, 11.23], [1.07, 6.91, 11.23], [-5.84, 4.71, 12.06], [1.08, 6.6, 12.74], [-5.86, 4.42, 13.58], [-0.7, 8.1, 13.64], [-4.99, 3.17, 13.88], [0.2, 6.89, 13.97], [-2.69, 4.12, 14.06], [-5.31, 5.67, 14.31], [-3.56, 2.88, 14.36], [-1.22, 0.7, 15.2], [-3.53, 2.59, 15.89], [1.05, 6.89, 16.73], [-5.31, 4.1, 16.78], [-2.69, 5.64, 17.03], [-4.42, 2.88, 17.12], [-0.38, 6.59, 17.21], [-0.7, 1.66, 17.45], [-5.86, 5.34, 17.51], [-3.53, 3.17, 18.35], [-5.84, 5.05, 19.03], [-3.54, 2.95, 19.86], [1.48, 6.59, 19.95], [-2.7, 1.73, 20.38], [-2.04, 5.33, 20.27], [-2.69, 9.18, 20.36], [-3.05, 4.21, 20.58], [-1.24, 1.38, 20.75], [-5.7, 5.82, 21.38], [-1.11, 1.15, 22.35], [-5.62, 5.38, 22.85], [-2.66, 2.66, 23.66], [-4.85, 4.06, 22.98], [-2.1, 1.23, 23.52], [-2.66, 5.05, 23.26], [-0.94, 6.77, 23.32], [-3.56, 3.94, 23.86], [-1.55, 0.89, 25.03], [-1.58, 5.66, 39.55], [-1.67, 3.18, 38.31], [-0.6, 6.36, 38.24], [-1.63, 8.07, 38.2], [0.72, 7.29, 36.83], [-1.56, 5.69, 36.7], [-1.59, 8.09, 35.33], [-0.47, 1.6, 35.35], [-1.62, 3.22, 35.36], [-1.61, 5.65, 33.9], [0.69, 7.27, 33.9], [-1.61, 3.22, 32.46], [-0.46, 6.46, 32.46], [-1.62, 8.08, 32.46], [0.69, 7.27, 31.01], [-1.63, 5.65, 31.03], [-1.62, 8.09, 29.6], [-0.45, 1.62, 29.58], [-1.61, 3.23, 29.59], [-1.56, 5.7, 28.23], [-1.57, 0.88, 28.09], [-1.58, 3.25, 26.44], [-0.51, 6.44, 26.78], [-1.61, 8.11, 26.76], [-1.54, 5.67, 25.56], [0.72, 2.43, 39.55], [-10.9, 6.41, 38.31], [-9.83, 9.59, 38.24], [0.68, 4.83, 38.2], [-8.5, 10.53, 36.83], [0.74, 2.45, 36.7], [0.71, 4.86, 35.33], [-7.38, 11.31, 35.35], [-10.84, 6.46, 35.36], [0.7, 2.41, 33.9], [-8.54, 10.51, 33.9], [-10.84, 6.46, 32.46], [-9.69, 9.7, 32.46], [0.69, 4.84, 32.46], [-8.54, 10.5, 31.01], [0.7, 2.42, 31.05], [0.7, 4.88, 29.62], [-7.37, 11.31, 29.59], [-10.83, 6.47, 29.58], [0.71, 2.46, 28.22], [-8.46, 10.52, 28.13], [-10.9, 6.53, 26.36], [-9.72, 9.69, 26.86], [0.76, 4.92, 26.86], [-10.44, 9.34, 25.19], [-8.5, 5.66, 39.55], [-6.28, 9.65, 38.31], [-7.52, 6.36, 38.24], [-8.55, 8.07, 38.2], [-6.2, 7.29, 36.83], [-8.48, 5.69, 36.7], [-8.51, 8.09, 35.33], [-5.08, 8.07, 35.35], [-6.23, 9.69, 35.36], [-8.53, 5.65, 33.9], [-6.23, 7.27, 33.9], [-6.23, 9.7, 32.46], [-7.38, 6.46, 32.46], [-8.53, 8.08, 32.46], [-6.23, 7.26, 31.0], [-8.54, 5.64, 31.06], [-8.51, 8.07, 29.63], [-5.08, 8.08, 29.5], [-6.23, 9.68, 29.58], [-8.44, 5.65, 28.32], [-6.21, 7.26, 28.06], [-6.32, 9.5, 26.3], [-7.57, 6.32, 26.77], [-8.61, 8.0, 26.88], [-8.66, 5.49, 25.6], [-3.89, 8.9, 39.55], [-3.98, 6.41, 38.31], [-5.22, 3.12, 38.24], [-6.24, 4.83, 38.2], [-3.89, 4.05, 36.83], [-3.87, 8.93, 36.7], [-6.21, 4.86, 35.33], [-2.77, 4.84, 35.35], [-3.92, 6.46, 35.36], [-3.92, 8.89, 33.9], [-3.92, 4.03, 33.9], [-3.92, 6.46, 32.46], [-5.07, 3.22, 32.46], [-6.23, 4.84, 32.46], [-3.92, 4.03, 31.02], [-3.91, 8.89, 31.01], [-6.22, 4.83, 29.6], [-2.77, 4.84, 29.58], [-3.92, 6.46, 29.55], [-3.95, 8.87, 28.08], [-3.93, 4.04, 28.13], [-3.92, 6.39, 26.55], [-5.03, 3.24, 26.75], [-6.27, 4.78, 26.7], [-3.93, 4.04, 25.37]], "relaxed_positions_A": [[-5.71, 8.04, 6.53], [-8.1, 6.02, 7.85], [-7.48, 9.76, 7.3], [-7.18, 4.87, 7.58], [-6.56, 8.5, 7.58], [-9.52, 5.68, 8.03], [-3.02, 7.37, 8.08], [-8.1, 10.86, 8.11], [-5.82, 8.83, 8.96], [-8.2, 10.52, 9.62], [-5.85, 8.47, 10.44], [-7.61, 5.65, 10.46], [-4.96, 7.22, 10.71], [-6.74, 4.41, 10.85], [-7.26, 8.13, 10.95], [-5.35, 9.7, 11.23], [-3.54, 6.91, 11.23], [-8.14, 11.18, 12.06], [-3.53, 6.6, 12.74], [-8.17, 10.9, 13.58], [-5.31, 8.1, 13.64], [-7.3, 9.65, 13.88], [-4.42, 6.89, 13.97], [-7.3, 4.12, 14.06], [-9.93, 5.67, 14.31], [-5.86, 9.35, 14.36], [-3.53, 7.17, 15.2], [-5.84, 9.06, 15.89], [-3.56, 6.89, 16.73], [-7.62, 10.57, 16.78], [-7.3, 5.64, 17.03], [-6.72, 9.35, 17.12], [-4.99, 6.59, 17.21], [-3.01, 8.13, 17.45], [-8.17, 11.81, 17.51], [-5.84, 9.64, 18.35], [-8.14, 11.53, 19.03], [-5.82, 9.34, 19.87], [-2.86, 6.64, 20.13], [-4.9, 8.15, 20.22], [-6.67, 5.42, 20.25], [-7.24, 9.03, 20.37], [-5.31, 10.64, 20.72], [-3.46, 7.9, 20.77], [-8.35, 12.28, 21.5], [-3.42, 7.78, 22.33], [-8.17, 12.0, 23.01], [-5.44, 9.02, 22.93], [-7.16, 10.79, 22.95], [-4.41, 7.98, 23.5], [-7.08, 5.01, 23.27], [-5.09, 6.56, 23.73], [-5.74, 10.47, 22.77], [-3.98, 8.5, 24.89], [-10.32, 8.04, 6.53], [1.13, 6.02, 7.85], [-0.56, 3.28, 7.3], [-9.49, 11.34, 7.58], [0.36, 2.03, 7.58], [-0.3, 5.68, 8.03], [-7.64, 7.37, 8.08], [-1.18, 4.39, 8.11], [-10.44, 8.83, 8.96], [-1.28, 4.05, 9.62], [-10.46, 8.47, 10.44], [1.61, 5.65, 10.46], [-9.57, 7.22, 10.71], [-9.05, 10.88, 10.85], [-0.34, 1.66, 10.95], [-9.96, 9.7, 11.23], [-8.15, 6.91, 11.23], [-1.22, 4.71, 12.06], [-8.14, 6.6, 12.74], [-1.25, 4.42, 13.58], [-9.93, 8.1, 13.64], [-0.38, 3.17, 13.88], [-9.03, 6.89, 13.97], [-9.61, 10.6, 14.06], [-0.7, 5.67, 14.31], [-10.48, 9.35, 14.36], [-8.14, 7.17, 15.2], [-10.45, 9.06, 15.89], [-8.17, 6.89, 16.73], [-0.7, 4.1, 16.78], [1.93, 5.64, 17.03], [0.2, 2.88, 17.12], [-9.61, 6.59, 17.21], [-7.62, 8.13, 17.45], [-1.25, 5.34, 17.51], [1.08, 3.17, 18.35], [-1.22, 5.05, 19.03], [-10.47, 9.36, 19.87], [-7.61, 6.55, 19.82], [-9.57, 8.12, 20.1], [-9.11, 11.87, 20.23], [-0.35, 2.56, 20.38], [-9.92, 10.61, 20.56], [-8.16, 7.78, 20.59], [-1.0, 5.37, 21.41], [-8.12, 7.35, 22.05], [-1.19, 5.33, 22.97], [-9.62, 9.18, 22.84], [-0.19, 4.22, 23.41], [-8.79, 7.94, 23.36], [-9.36, 11.47, 23.86], [-9.92, 6.81, 23.68], [1.18, 3.63, 23.88], [-7.71, 8.22, 24.34], [-1.09, 8.04, 6.53], [-3.48, 6.02, 7.85], [-5.18, 3.28, 7.3], [-2.57, 4.87, 7.58], [-1.95, 8.5, 7.58], [-4.91, 5.68, 8.03], [-0.72, 0.9, 8.08], [-5.79, 4.39, 8.11], [-3.52, 2.36, 8.96], [-5.89, 4.05, 9.62], [-3.54, 2.0, 10.44], [-3.0, 5.65, 10.46], [-0.34, 7.22, 10.71], [-2.13, 4.41, 10.85], [-2.65, 8.13, 10.95], [-3.04, 3.23, 11.23], [1.07, 6.91, 11.23], [-5.84, 4.71, 12.06], [1.08, 6.6, 12.74], [-5.86, 4.42, 13.58], [-0.7, 8.1, 13.64], [-4.99, 3.17, 13.88], [0.2, 6.89, 13.97], [-2.69, 4.12, 14.06], [-5.31, 5.67, 14.31], [-3.56, 2.88, 14.36], [-1.22, 0.7, 15.2], [-3.53, 2.59, 15.89], [1.05, 6.89, 16.73], [-5.31, 4.1, 16.78], [-2.69, 5.64, 17.03], [-4.42, 2.88, 17.12], [-0.38, 6.59, 17.21], [-0.7, 1.66, 17.45], [-5.86, 5.34, 17.51], [-3.53, 3.17, 18.35], [-5.84, 5.05, 19.03], [-3.54, 2.93, 19.89], [1.5, 6.6, 19.92], [-2.69, 1.71, 20.34], [-2.03, 5.33, 20.31], [-2.68, 9.15, 20.35], [-3.04, 4.2, 20.57], [-1.24, 1.36, 20.77], [-5.72, 5.8, 21.39], [-1.11, 1.11, 22.31], [-5.61, 5.36, 22.87], [-2.62, 2.69, 23.54], [-4.85, 4.04, 22.98], [-2.07, 1.26, 23.55], [-2.69, 5.09, 23.22], [-0.93, 6.81, 23.3], [-3.54, 3.93, 23.88], [-1.49, 0.93, 24.98], [-1.55, 5.62, 39.56], [-1.64, 3.13, 38.32], [-0.57, 6.31, 38.25], [-1.59, 8.02, 38.21], [0.76, 7.24, 36.84], [-1.53, 5.64, 36.71], [-1.56, 8.05, 35.34], [-0.43, 1.55, 35.36], [-1.58, 3.17, 35.37], [-1.57, 5.6, 33.91], [0.72, 7.22, 33.91], [-1.58, 3.18, 32.47], [-0.43, 6.41, 32.47], [-1.58, 8.03, 32.47], [0.7, 7.21, 31.01], [-1.6, 5.59, 31.04], [-1.6, 8.02, 29.61], [-0.44, 1.55, 29.59], [-1.58, 3.17, 29.59], [-1.55, 5.63, 28.21], [-1.55, 0.82, 28.09], [-1.54, 3.23, 26.52], [-0.48, 6.4, 26.78], [-1.58, 8.06, 26.76], [-1.46, 5.61, 25.5], [0.76, 2.38, 39.56], [-10.86, 6.37, 38.32], [-9.79, 9.55, 38.25], [0.71, 4.79, 38.21], [-8.47, 10.48, 36.84], [0.78, 2.41, 36.71], [0.75, 4.81, 35.34], [-7.35, 11.26, 35.36], [-10.81, 6.41, 35.37], [0.73, 2.37, 33.91], [-8.5, 10.46, 33.91], [-10.8, 6.41, 32.47], [-9.65, 9.65, 32.47], [0.73, 4.79, 32.47], [-8.52, 10.45, 31.03], [0.72, 2.36, 31.06], [0.71, 4.81, 29.62], [-7.37, 11.25, 29.59], [-10.82, 6.41, 29.58], [0.76, 2.39, 28.22], [-8.46, 10.45, 28.15], [-10.85, 6.51, 26.42], [-9.67, 9.65, 26.85], [0.81, 4.87, 26.84], [-10.47, 9.27, 25.18], [-8.47, 5.62, 39.56], [-6.25, 9.6, 38.32], [-7.49, 6.31, 38.25], [-8.51, 8.02, 38.21], [-6.16, 7.24, 36.84], [-8.45, 5.64, 36.71], [-8.48, 8.05, 35.34], [-5.04, 8.03, 35.36], [-6.2, 9.65, 35.37], [-8.49, 5.6, 33.91], [-6.19, 7.22, 33.91], [-6.19, 9.65, 32.47], [-7.35, 6.41, 32.47], [-8.5, 8.03, 32.47], [-6.21, 7.2, 31.02], [-8.52, 5.59, 31.08], [-8.51, 8.0, 29.64], [-5.08, 8.0, 29.52], [-6.21, 9.61, 29.57], [-8.42, 5.59, 28.32], [-6.19, 7.19, 28.1], [-6.26, 9.51, 26.55], [-7.53, 6.28, 26.78], [-8.57, 7.96, 26.83], [-8.65, 5.43, 25.6], [-3.85, 8.85, 39.56], [-3.94, 6.37, 38.32], [-5.18, 3.07, 38.25], [-6.2, 4.79, 38.21], [-3.86, 4.01, 36.84], [-3.84, 8.88, 36.71], [-6.17, 4.81, 35.34], [-2.74, 4.79, 35.36], [-3.89, 6.41, 35.37], [-3.88, 8.84, 33.91], [-3.89, 3.99, 33.91], [-3.89, 6.41, 32.47], [-5.04, 3.18, 32.47], [-6.19, 4.79, 32.47], [-3.9, 3.97, 31.03], [-3.9, 8.83, 31.01], [-6.21, 4.77, 29.61], [-2.76, 4.77, 29.59], [-3.91, 6.41, 29.56], [-3.93, 8.82, 28.09], [-3.9, 3.99, 28.16], [-3.85, 6.35, 26.59], [-4.97, 3.22, 26.79], [-6.23, 4.76, 26.69], [-3.86, 4.02, 25.36]], "largest_force_eV_per_A": 0.185}, "notes_on_the_results": {"warnings": ["The joined cell has rearranged, moving an atom of O in BaMoO₃ by 2.9 Å, and another search could end elsewhere."]}, "run_times": ["structure search with the learned potential PET-MAD and D3 (262 atoms): 1,284 s on 16 vCPUs (AMD EPYC).", "r²SCAN+rVV10 potentials and edges of a bulk crystal in our DFT code (9 atoms): 5 s on 16 vCPUs (AMD EPYC).", "HSE06 band edges of a bulk crystal in our DFT code (9 atoms): 9 s on 16 vCPUs (AMD EPYC).", "r²SCAN+rVV10 relaxation of a slab in our DFT code, 3 runs (100 to 262 atoms): 136 to 2,064 s each on 16 vCPUs (AMD EPYC).", "r²SCAN+rVV10 single point of a slab in our DFT code (262 atoms): 372 s on 60 vCPUs (AMD EPYC).", "r²SCAN+rVV10 single point of a slab in our DFT code, 2 runs (100 to 162 atoms): 175 to 208 s each on 16 vCPUs (AMD EPYC, Intel Xeon)."]}